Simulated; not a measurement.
{"material": "P6₃/mmc Hf(0001) on I4₁/amd BaCu₂O₂(100)", "family": "metals on semiconductors and insulators", "design": {"substrate": "BaCu2O2", "film": "Hf", "fit": 1}, "method": "One abrupt interface between two stoichiometric slabs in vacuum, at 0 K, with the film strained to the substrate. Indices are on the axes of each space group's standard setting. Each crystal was relaxed beforehand in r²SCAN+rVV10 in VASP. The learned potential PET-MAD ranked its faces and endings, and with D3 chose the arrangement, and but for magnetic metals and some other magnets set the film's thinning and inner displacements and each slab's far face, which DFT holds as they are. r²SCAN+rVV10 in our DFT code (PAW, 480 eV, dipole correction) relaxed up to 6 Å on each side of the interface, and the same atoms of each slab alone, for up to three pairs of endings. The values are those of the pair with the highest work of separation less the cost of its two cuts, which is the potential's less what the bare slabs gain in DFT. Band edges are those of the unstrained bulk crystals in HSE06, plus any spin–orbit shift from r²SCAN in VASP, lined up by the atoms' potentials in each slab's middle, and followed to the interface along any field there.", "check_against_measurements": {"summary": "The barriers were compared with published measurements on 249 pairs, whatever face was measured and with a pair's two barriers related by its measured gap, and were 0.45 eV off for electrons and 0.53 for holes (root mean square), with the largest misses on wide gaps. Their differences between two substrates under one metal beat predicting none, though for electrons only narrowly without the gaps of over 5 eV, but those between two metals on one substrate didn't: they were 0.44 eV off against 0.38, though 70% of those measured at 0.2 eV or more had the right sign. The works were compared with those of 62 pairs, mostly from liquid drops on ceramics or glass and then raised by 28% (the median by which the solid metals' calculated surface energies exceed their liquids' measured surface tensions), and were 0.76 J/m² too high on average, most of all on nitrides, SiC and diamond, and their differences were worse than predicting none (1.04 against 0.54 J/m²). The dipole is unchecked. Where two metals' barriers were calculated to differ by 0.65 eV or more, the measured difference was typically a third of that, so a ranking of metals is the calculation's, and may not hold in real contacts. The 25 electron barriers that were calculated at 0.6 eV or less, with 1.5 eV or more for holes, were 0.5 eV too low on average. About a fifth of the library was added after this comparison: most of its magnets, ordered alloys and semimetals, every crystal of over 24 atoms, and those with Pr, Nd or a noble gas. Eleven electron barriers with those metals, seven of them Cr's, were then 0.77 eV off, or 0.43 without Cr on BN, which was 2.2 eV too low. Three more were stopped unfinished.", "properties": {"electron barrier": {"bar": "missed, with an error in a change of substrate of 0.63 eV, against a bar of 0.40 and 1.31 for predicting no change", "least_change_taken_as_resolved": "0.65 eV"}, "hole barrier": {"bar": "missed, with an error in a change of substrate of 0.80 eV, against a bar of 0.40 and 1.71 for predicting no change", "least_change_taken_as_resolved": "0.8 eV"}}, "failed": {"a barrier's change between two metals on one substrate": "an error of 0.44 eV, against a bar of 0.40 and 0.38 for predicting no change", "work of separation": "an error in a change of 1.04 J/m², against a bar of 0.45 and 0.54 for predicting no change"}}, "known_limit": "Against measurements of liquid metals on crystals with a gap, this method's works of separation did worse than predicting no change. They are those of ideal, clean faces, and can be many times the measured ones, above all on diamond, SiC and nitrides. Our DFT code often warns that a k-mesh, which is shifted off Γ, lacks the crystal's symmetry. For 107 bulk crystals with that warning, the HSE06 gaps were within 0.1 eV of VASP's. Its effect on the slabs is untested.", "warnings": ["Nothing tests how far the two crystals would react in time, or whether this interface could be grown. Other faces, endings or oxygen contents can give very different values."], "caution": "Some of these results are doubtful; see the notes after them.", "substrate": {"formula": "BaCu2O2", "space_group": "I4_1/amd", "lattice_lengths_A": [5.693, 5.693, 10.027], "face": "(100)", "cells_in_the_ending": 1, "outer_planes_before_relaxing": "Cu, Ba₂Cu₂O₄ at 1.4 Å, Cu₂ at 2.8 Å (the cut goes through a plane of Cu₂, and leaves it partly filled, with Cu)", "on_the_relaxed_bare_face": "each element's outermost atom lies at a depth of 0.0 Å for Cu, 0.3 Å for O and 0.3 Å for Ba", "hse06_gap_eV": 2.58, "r2scan_rvv10_gap_without_spin_orbit_coupling_eV": 1.58, "spin_orbit_coupling_included": true, "bare_ionisation_energy_eV": 4.38, "bare_electron_affinity_eV": 1.8}, "film": {"formula": "Hf", "space_group": "P6_3/mmc", "lattice_lengths_A": [3.183, 3.183, 5.022], "face": "(0001)", "cells_in_the_ending": 1, "outer_planes_before_relaxing": "Hf, Hf at 2.5 Å", "note": "The lattice lengths are the unstrained crystal's, and the bare levels the strained film's.", "bare_work_function_eV": 4.62}, "fit": "13 cells of Hf(0001) on 2 of BaCu₂O₂(100), with [2-750] along [010], in 114.2 Å² and 205 atoms; the film is strained by +0.9% and −0.8% in the plane and +0.0% along its normal", "values": {"electron_barrier_eV": 0.4, "hole_barrier_eV": 2.19, "work_of_separation_J_per_m2": 2.78, "shortest_distance_across_A": 1.98, "interface_dipole_eV": 2.43}, "standard_errors": {}, "definitions": {"electron_barrier_eV": "The substrate's conduction edge less the Fermi level.", "hole_barrier_eV": "The Fermi level less the substrate's valence edge.", "work_of_separation_J_per_m2": "The energy to part the interface into two relaxed slabs, with the film still strained.", "shortest_distance_across_A": "The shortest distance between an atom of the substrate and one of the film.", "interface_dipole_eV": "How far joining raises the film's levels against the substrate's, from where a common vacuum level puts them."}, "search": ["the learned potential PET-MAD, with D3's dispersion, relaxed 32 placings, and has a work of separation of 2.60 J/m² for this one", "BaCu₂O₂ ends, before relaxing and in one cell of its face, in Cu, Ba₂Cu₂O₄ at 1.4 Å, Cu₂ at 2.8 Å (the cut goes through a plane of Cu₂, and leaves it partly filled, with Cu)", "Hf ends, before relaxing and in one cell of its face, in Hf, Hf at 2.5 Å"], "other_endings": [], "bonding": "shortest distance across 1.98 Å (Hf–O, the film's atom first); contacts within 1.17 times their covalent radii and 0.7 Å of both atoms' shortest: Hf–O 7.9 per nm² at 1.98–2.11 Å, Hf–Cu 13.1 per nm² at 2.58–3.15 Å, Hf–Ba 0.9 per nm² at 3.68 Å", "structure": {"cell_A": [[-11.385, 0.0, 0.0], [-5.693, -10.027, 0.0], [0.0, 0.0, 44.8]], "symbols": "Cu Ba Ba Cu Cu O O O O Cu Cu Ba Ba Cu Cu O O O O Cu Cu Ba Ba Cu Cu O O O O Cu Cu Ba Ba Cu Cu O O O O Cu Cu Ba Ba Cu Cu O O O O Cu Cu Ba Ba Cu Cu O O O O Cu Cu Ba Ba Cu Cu O O O O Cu Cu Ba Ba Cu Cu O O O O Cu Cu Ba Ba Cu Cu O O O O Cu Cu Ba Ba Cu Cu O O O O Cu Cu Ba Ba Cu Cu O O O O Cu Cu Ba Ba Cu Cu O O O O Cu Cu Ba Ba Cu Cu O O O O Cu Cu Ba Ba Cu Cu O O O O Cu Hf Hf Hf Hf Hf Hf Hf Hf Hf Hf Hf Hf Hf Hf Hf Hf Hf Hf Hf Hf Hf Hf Hf Hf Hf Hf Hf Hf Hf Hf Hf Hf Hf Hf Hf Hf Hf Hf Hf Hf Hf Hf Hf Hf Hf Hf Hf Hf Hf Hf Hf Hf Hf Hf Hf Hf Hf Hf Hf Hf Hf Hf Hf Hf Hf", "substrate_atoms": 140, "positions_from_the_learned_potential_A": [[-11.38, -9.51, 7.09], [-8.54, -7.66, 7.46], [-11.38, -5.0, 7.47], [-9.96, -1.37, 7.49], [-7.12, -1.37, 7.49], [-5.69, -7.66, 7.47], [-8.54, -5.19, 7.63], [-8.54, -0.26, 7.67], [-11.39, -2.49, 7.63], [-8.54, -4.02, 8.99], [-5.69, -8.42, 9.21], [-11.39, -2.54, 10.36], [-2.85, -0.07, 10.37], [-7.11, -6.33, 10.31], [-9.97, -6.33, 10.31], [-8.54, -2.73, 10.31], [-11.39, -9.88, 10.39], [-5.69, -5.16, 10.32], [-8.54, -7.48, 10.31], [-5.69, -8.77, 11.81], [-8.54, -3.76, 11.81], [-8.54, -7.52, 13.24], [-5.69, -5.01, 13.24], [-9.96, -1.25, 13.24], [-7.12, -1.25, 13.24], [-5.69, -7.62, 13.24], [-8.54, -4.91, 13.24], [-8.54, -0.1, 13.24], [-11.39, -2.4, 13.24], [-8.54, -3.76, 14.66], [-11.39, -8.77, 14.66], [-11.39, -2.51, 16.08], [-2.85, 0.0, 16.08], [-7.12, -6.27, 16.08], [-9.96, -6.27, 16.08], [-8.54, -2.61, 16.08], [-11.39, -9.92, 16.08], [-5.69, -5.12, 16.08], [-8.54, -7.42, 16.08], [-11.39, -8.77, 17.5], [-8.54, -3.76, 17.5], [-8.54, -7.52, 18.93], [-11.39, -5.01, 18.93], [-9.96, -1.25, 18.93], [-7.12, -1.25, 18.93], [-5.69, -7.62, 18.93], [-8.54, -4.91, 18.93], [-8.54, -0.1, 18.93], [-11.39, -2.4, 18.93], [-8.53, -3.96, 20.52], [-11.39, -8.8, 20.34], [-11.33, -2.48, 21.64], [-2.87, -0.03, 21.82], [-7.14, -6.17, 21.69], [-9.93, -6.17, 21.73], [-8.5, -2.84, 22.01], [-11.39, -9.92, 21.81], [-5.67, -5.05, 21.65], [-8.54, -7.37, 21.67], [-11.42, -8.61, 23.07], [-8.41, -3.91, 23.49], [-8.6, -7.47, 24.38], [-11.26, -4.79, 24.62], [-10.3, -0.28, 25.44], [-13.64, -10.02, 25.81], [-5.8, -7.3, 24.09], [-8.26, -4.89, 25.07], [-14.63, -9.76, 24.18], [-12.14, -3.16, 26.7], [-11.54, -8.26, 25.89], [-5.69, -9.51, 7.09], [-14.23, -7.66, 7.46], [-5.69, -5.0, 7.47], [-4.27, -1.37, 7.49], [-1.43, -1.37, 7.49], [-11.39, -7.66, 7.47], [-14.24, -5.19, 7.63], [-2.85, -0.26, 7.67], [-5.69, -2.49, 7.63], [-2.85, -4.02, 8.99], [-11.39, -8.42, 9.21], [-5.69, -2.54, 10.36], [-8.54, -0.07, 10.37], [-12.8, -6.33, 10.31], [-4.28, -6.33, 10.31], [-2.85, -2.73, 10.31], [-5.7, -9.88, 10.39], [-11.39, -5.16, 10.32], [-14.23, -7.48, 10.31], [-11.39, -8.77, 11.81], [-2.85, -3.76, 11.81], [-14.23, -7.52, 13.24], [-11.39, -5.01, 13.24], [-4.27, -1.25, 13.24], [-1.42, -1.25, 13.24], [-11.39, -7.62, 13.24], [-2.85, -4.91, 13.24], [-2.85, -0.1, 13.24], [-5.69, -2.4, 13.24], [-2.85, -3.76, 14.66], [-5.69, -8.77, 14.66], [-5.69, -2.51, 16.08], [-8.54, 0.0, 16.08], [-12.81, -6.27, 16.08], [-4.27, -6.27, 16.08], [-2.85, -2.61, 16.08], [-5.69, -9.92, 16.08], [-11.39, -5.12, 16.08], [-14.23, -7.42, 16.08], [-5.69, -8.77, 17.5], [-2.85, -3.76, 17.5], [-14.23, -7.52, 18.93], [-5.69, -5.01, 18.93], [-4.27, -1.25, 18.93], [-1.42, -1.25, 18.93], [-11.39, -7.62, 18.93], [-2.85, -4.91, 18.93], [-2.85, -0.1, 18.93], [-5.69, -2.4, 18.93], [-2.84, -3.81, 20.4], [-5.72, -8.83, 20.31], [-5.72, -2.44, 21.63], [-8.55, -0.06, 21.8], [-12.78, -6.2, 21.71], [-4.24, -6.19, 21.64], [-2.84, -2.61, 21.81], [-5.79, -10.0, 21.73], [-11.37, -5.04, 21.81], [-14.21, -7.36, 21.65], [-5.79, -8.81, 23.11], [-2.74, -3.52, 23.37], [-14.2, -7.23, 24.34], [-5.53, -4.86, 24.36], [-5.67, -0.68, 25.47], [-6.9, -9.97, 25.4], [-11.4, -7.24, 24.25], [-2.71, -4.43, 24.94], [-3.09, -0.06, 25.04], [-5.39, -2.58, 25.43], [-5.52, -7.82, 25.88], [-5.65, -2.76, 37.71], [-6.07, -4.54, 35.29], [-5.64, -2.77, 32.73], [-6.08, -4.52, 30.15], [-5.71, -2.76, 27.34], [-4.77, -5.84, 37.71], [-5.19, -7.63, 35.29], [-4.77, -5.86, 32.73], [-5.17, -7.63, 30.26], [-4.84, -5.97, 27.83], [-15.28, -8.93, 37.71], [-10.01, -0.69, 35.29], [-15.28, -8.94, 32.73], [-10.06, -0.74, 30.15], [-15.35, -8.99, 27.75], [-2.58, -3.53, 37.71], [-14.39, -5.32, 35.29], [-2.58, -3.54, 32.73], [-2.98, -5.21, 30.08], [-2.68, -3.88, 26.87], [-13.09, -6.61, 37.71], [-13.51, -8.4, 35.29], [-13.09, -6.63, 32.73], [-13.56, -8.42, 30.26], [-13.09, -6.73, 27.86], [-12.22, -9.7, 37.71], [-6.94, -1.46, 35.29], [-12.21, -9.71, 32.73], [-6.94, -1.52, 30.22], [-12.17, -9.74, 27.91], [-10.9, -4.3, 37.71], [-11.32, -6.09, 35.29], [-10.9, -4.31, 32.73], [-11.36, -6.17, 30.32], [-11.04, -4.42, 27.98], [-10.03, -7.38, 37.71], [-10.45, -9.17, 35.29], [-10.02, -7.4, 32.73], [-10.36, -9.2, 30.23], [-10.01, -7.3, 27.9], [-3.46, -0.44, 37.71], [-3.88, -2.23, 35.29], [-3.45, -0.46, 32.73], [-3.84, -2.2, 29.85], [-3.47, -0.23, 26.98], [-7.84, -5.07, 37.71], [-8.26, -6.86, 35.29], [-7.83, -5.08, 32.73], [-8.24, -6.77, 30.26], [-8.09, -4.97, 27.08], [-6.96, -8.15, 37.71], [-7.38, -9.94, 35.29], [-6.96, -8.17, 32.73], [-7.39, -9.99, 30.16], [-7.05, -8.09, 27.88], [-11.78, -1.21, 37.71], [-12.2, -3.0, 35.29], [-11.77, -1.23, 32.73], [-12.22, -2.98, 30.33], [-11.86, -1.31, 27.56], [-8.71, -1.98, 37.71], [-9.13, -3.77, 35.29], [-8.71, -2.0, 32.73], [-9.11, -3.79, 30.15], [-8.71, -1.92, 27.71]], "relaxed_positions_A": [[-11.38, -9.51, 7.09], [-8.54, -7.66, 7.46], [-11.38, -5.0, 7.47], [-9.96, -1.37, 7.49], [-7.12, -1.37, 7.49], [-5.69, -7.66, 7.47], [-8.54, -5.19, 7.63], [-8.54, -0.26, 7.67], [-11.39, -2.49, 7.63], [-8.54, -4.02, 8.99], [-5.69, -8.42, 9.21], [-11.39, -2.54, 10.36], [-2.85, -0.07, 10.37], [-7.11, -6.33, 10.31], [-9.97, -6.33, 10.31], [-8.54, -2.73, 10.31], [-11.39, -9.88, 10.39], [-5.69, -5.16, 10.32], [-8.54, -7.48, 10.31], [-5.69, -8.77, 11.81], [-8.54, -3.76, 11.81], [-8.54, -7.52, 13.24], [-5.69, -5.01, 13.24], [-9.96, -1.25, 13.24], [-7.12, -1.25, 13.24], [-5.69, -7.62, 13.24], [-8.54, -4.91, 13.24], [-8.54, -0.1, 13.24], [-11.39, -2.4, 13.24], [-8.54, -3.76, 14.66], [-11.39, -8.77, 14.66], [-11.39, -2.51, 16.08], [-2.85, 0.0, 16.08], [-7.12, -6.27, 16.08], [-9.96, -6.27, 16.08], [-8.54, -2.61, 16.08], [-11.39, -9.92, 16.08], [-5.69, -5.12, 16.08], [-8.54, -7.42, 16.08], [-11.39, -8.77, 17.5], [-8.54, -3.76, 17.5], [-8.54, -7.52, 18.93], [-11.39, -5.01, 18.93], [-9.96, -1.25, 18.93], [-7.12, -1.25, 18.93], [-5.69, -7.62, 18.93], [-8.54, -4.91, 18.93], [-8.54, -0.1, 18.93], [-11.39, -2.4, 18.93], [-8.52, -3.95, 20.51], [-11.36, -8.81, 20.31], [-11.3, -2.45, 21.65], [-2.83, 0.02, 22.01], [-7.1, -6.19, 21.69], [-9.94, -6.18, 21.72], [-8.51, -2.83, 22.0], [-11.34, -9.91, 21.78], [-5.67, -5.03, 21.65], [-8.53, -7.34, 21.66], [-11.37, -8.52, 22.96], [-8.44, -3.81, 23.53], [-8.55, -7.36, 24.42], [-11.24, -4.74, 24.67], [-10.27, -0.26, 25.53], [-13.66, -9.97, 25.74], [-5.68, -7.14, 24.06], [-8.3, -4.77, 25.13], [-14.76, -9.61, 24.16], [-12.14, -3.1, 26.76], [-11.51, -8.36, 25.8], [-5.69, -9.51, 7.09], [-14.23, -7.66, 7.46], [-5.69, -5.0, 7.47], [-4.27, -1.37, 7.49], [-1.43, -1.37, 7.49], [-11.39, -7.66, 7.47], [-14.24, -5.19, 7.63], [-2.85, -0.26, 7.67], [-5.69, -2.49, 7.63], [-2.85, -4.02, 8.99], [-11.39, -8.42, 9.21], [-5.69, -2.54, 10.36], [-8.54, -0.07, 10.37], [-12.8, -6.33, 10.31], [-4.28, -6.33, 10.31], [-2.85, -2.73, 10.31], [-5.7, -9.88, 10.39], [-11.39, -5.16, 10.32], [-14.23, -7.48, 10.31], [-11.39, -8.77, 11.81], [-2.85, -3.76, 11.81], [-14.23, -7.52, 13.24], [-11.39, -5.01, 13.24], [-4.27, -1.25, 13.24], [-1.42, -1.25, 13.24], [-11.39, -7.62, 13.24], [-2.85, -4.91, 13.24], [-2.85, -0.1, 13.24], [-5.69, -2.4, 13.24], [-2.85, -3.76, 14.66], [-5.69, -8.77, 14.66], [-5.69, -2.51, 16.08], [-8.54, 0.0, 16.08], [-12.81, -6.27, 16.08], [-4.27, -6.27, 16.08], [-2.85, -2.61, 16.08], [-5.69, -9.92, 16.08], [-11.39, -5.12, 16.08], [-14.23, -7.42, 16.08], [-5.69, -8.77, 17.5], [-2.85, -3.76, 17.5], [-14.23, -7.52, 18.93], [-5.69, -5.01, 18.93], [-4.27, -1.25, 18.93], [-1.42, -1.25, 18.93], [-11.39, -7.62, 18.93], [-2.85, -4.91, 18.93], [-2.85, -0.1, 18.93], [-5.69, -2.4, 18.93], [-2.84, -3.76, 20.36], [-5.72, -8.81, 20.32], [-5.71, -2.43, 21.6], [-8.51, -0.01, 21.85], [-12.77, -6.19, 21.69], [-4.26, -6.2, 21.66], [-2.85, -2.56, 21.74], [-5.77, -9.95, 21.76], [-11.36, -5.02, 21.76], [-14.2, -7.33, 21.62], [-5.69, -8.64, 23.04], [-2.74, -3.48, 23.28], [-14.16, -7.16, 24.36], [-5.61, -4.72, 24.41], [-5.87, -1.06, 25.77], [-6.86, -9.78, 25.51], [-11.32, -7.22, 24.21], [-2.6, -4.37, 24.84], [-3.0, 0.05, 24.99], [-4.73, -4.2, 26.71], [-5.55, -7.67, 25.9], [-5.74, -2.78, 37.73], [-6.16, -4.57, 35.31], [-5.74, -2.79, 32.75], [-6.19, -4.58, 30.25], [-5.7, -2.79, 27.82], [-4.87, -5.86, 37.73], [-5.29, -7.65, 35.31], [-4.86, -5.88, 32.75], [-5.26, -7.68, 30.32], [-4.9, -5.92, 27.87], [-15.38, -8.95, 37.73], [-10.1, -0.71, 35.31], [-15.37, -8.96, 32.75], [-10.15, -0.76, 30.16], [-15.42, -8.97, 27.79], [-2.68, -3.55, 37.73], [-14.48, -5.34, 35.31], [-2.67, -3.57, 32.75], [-3.08, -5.27, 30.19], [-2.68, -3.9, 26.79], [-13.19, -6.64, 37.73], [-13.61, -8.42, 35.31], [-13.18, -6.65, 32.75], [-13.65, -8.45, 30.26], [-13.19, -6.71, 27.89], [-12.31, -9.72, 37.73], [-7.04, -1.48, 35.31], [-12.31, -9.74, 32.75], [-7.06, -1.48, 30.28], [-12.22, -9.74, 27.91], [-11.0, -4.32, 37.73], [-11.42, -6.11, 35.31], [-10.99, -4.34, 32.75], [-11.46, -6.22, 30.34], [-11.07, -4.43, 28.02], [-10.12, -7.41, 37.73], [-10.54, -9.2, 35.31], [-10.12, -7.42, 32.75], [-10.43, -9.2, 30.22], [-10.11, -7.32, 27.88], [-3.55, -0.47, 37.73], [-3.97, -2.25, 35.31], [-3.55, -0.48, 32.75], [-3.95, -2.24, 30.21], [-3.52, -0.22, 26.88], [-7.93, -5.09, 37.73], [-8.35, -6.88, 35.31], [-7.93, -5.11, 32.75], [-8.38, -6.78, 30.25], [-8.18, -4.97, 27.14], [-7.06, -8.18, 37.73], [-7.48, -9.97, 35.31], [-7.05, -8.19, 32.75], [-7.46, -10.03, 30.2], [-7.1, -8.1, 27.93], [-11.87, -1.24, 37.73], [-12.29, -3.03, 35.31], [-11.87, -1.25, 32.75], [-12.31, -3.0, 30.37], [-11.86, -1.27, 27.55], [-8.81, -2.01, 37.73], [-9.23, -3.8, 35.31], [-8.8, -2.02, 32.75], [-9.17, -3.76, 30.16], [-8.67, -1.89, 27.67]], "largest_force_eV_per_A": 0.038}, "notes_on_the_results": {"warnings": ["BaCu₂O₂'s bare levels, and so the dipole, are those of its partly filled plane, and may be far from a real surface's. So may the line-up, where the crystals hardly bond.", "The joined cell has rearranged, moving an atom of O in BaCu₂O₂ by 2.9 Å, and another search could end elsewhere.", "The crystals have begun to react or mix, and the values include that. These atoms have lost at least half of their shortest bonds to their own crystal, and are bonded to the other: 4 Cu of BaCu₂O₂ (from O to Hf) and 3 O of BaCu₂O₂ (from Cu to Hf).", "Alone, the slab of BaCu₂O₂ has rearranged, moving an atom of Cu by 1.3 Å. Its bare levels are that slab's, and the work is measured against it."]}, "run_times": ["structure search with the learned potential PET-MAD and D3 (205 atoms): 427 s on 16 vCPUs (AMD EPYC).", "r²SCAN+rVV10 potentials and edges of a bulk crystal in our DFT code (10 atoms): 6 s on 16 vCPUs (AMD EPYC).", "HSE06 band edges of a bulk crystal in our DFT code (10 atoms): 7 s on 16 vCPUs (AMD EPYC).", "r²SCAN+rVV10 relaxation of a slab in our DFT code, 3 runs (65 to 205 atoms): 164 to 1,606 s each on 16 vCPUs (AMD EPYC, Intel Xeon).", "r²SCAN+rVV10 single point of a slab in our DFT code (205 atoms): 1,094 s on 60 vCPUs (AMD EPYC).", "r²SCAN+rVV10 single point of a slab in our DFT code, 2 runs (65 to 140 atoms): 175 to 451 s each on 16 vCPUs (AMD EPYC, Intel Xeon)."]}